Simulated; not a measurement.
{"series": "Paramagnetic pairs with Mg on a site of Al in α-Al₂O₃, at the charge +3", "what_changes": "its partner (a small v is a vacancy)", "about": "These values are gathered from the members' own records, and the series may have further members that aren't given here. A pair of members is compared in the methods that have both. The methods disagree on it if two put it in opposite orders, each by more than any stated margin, and it's otherwise too close to tell if one is within that margin. Signs are counted likewise. A percentage is null where the mean size is within the margin. Agreement between methods doesn't show that they're right.", "quantities": [{"quantity": "the principal hyperfine coupling of ²⁷Al, for the shell and along the axis where it's largest in HSE06, in MHz", "methods_and_checks": ["These are calculated by DFT in VASP, in HSE06, a dielectric-dependent PBE0, r²SCAN and PBEsol, all at HSE06's static structure, with no spin–orbit coupling. Even in the hybrids, a small isotropic part can be off by tens of per cent or more for that reason, as each record's tests on radicals show. Each cell has one k-point. For the same spin density a coupling goes as 1/S. Against measured couplings, HSE06's median error in size was 7% for nuclei other than transition-metal guests' own, which passed our check, and 39% for those, which missed it: d³ and d⁵ ions were too small, and the d⁷ and d⁸ ions of Co, Ni and Cu too large."], "members": [{"member": "C_Al, S = 3/2", "note": "another state is close", "HSE06": -11.5, "DD-PBE0": -11.8, "r²SCAN": -11.2, "PBEsol": -10.4}, {"member": "N_O, S = 1/2", "HSE06": 22.5, "DD-PBE0": 22.0, "r²SCAN": 23.9, "PBEsol": 24.9}], "agreement": {"margin": 1.0, "all methods": {"on_each_member's_sign": {"agree": 2, "disagree": 0}, "on_each_pair's_order": {"agree": 1, "disagree": 0}}, "DD-PBE0 against HSE06": {"on_each_member's_sign": {"agree": 2, "disagree": 0}, "on_each_pair's_order": {"agree": 1, "disagree": 0}, "mean_difference": -0.4, "mean_absolute_difference_as_percent_of_the_mean_size": 2.4, "mean_absolute_difference_in_changes_between_members_as_percent_of_their_mean_size": 0.6}, "r²SCAN against HSE06": {"on_each_member's_sign": {"agree": 2, "disagree": 0}, "on_each_pair's_order": {"agree": 1, "disagree": 0}, "mean_difference": 0.85, "mean_absolute_difference_as_percent_of_the_mean_size": 5.0, "mean_absolute_difference_in_changes_between_members_as_percent_of_their_mean_size": 3.2}, "PBEsol against HSE06": {"on_each_member's_sign": {"agree": 2, "disagree": 0}, "on_each_pair's_order": {"agree": 1, "disagree": 0}, "mean_difference": 1.75, "mean_absolute_difference_as_percent_of_the_mean_size": 10.3, "mean_absolute_difference_in_changes_between_members_as_percent_of_their_mean_size": 3.8}}}, {"quantity": "the principal hyperfine coupling of ¹⁷O, for the shell and along the axis where it's largest in HSE06, in MHz", "methods_and_checks": ["These are calculated by DFT in VASP, in HSE06, a dielectric-dependent PBE0, r²SCAN and PBEsol, all at HSE06's static structure, with no spin–orbit coupling. Even in the hybrids, a small isotropic part can be off by tens of per cent or more for that reason, as each record's tests on radicals show. Each cell has one k-point. For the same spin density a coupling goes as 1/S. Against measured couplings, HSE06's median error in size was 7% for nuclei other than transition-metal guests' own, which passed our check, and 39% for those, which missed it: d³ and d⁵ ions were too small, and the d⁷ and d⁸ ions of Co, Ni and Cu too large."], "members": [{"member": "C_Al, S = 3/2", "note": "another state is close", "HSE06": -97.8, "DD-PBE0": -104.0, "r²SCAN": -103.0, "PBEsol": -67.7}, {"member": "N_O, S = 1/2", "HSE06": -77.5, "DD-PBE0": -79.1, "r²SCAN": -84.3, "PBEsol": -67.8}], "agreement": {"margin": 1.0, "all methods": {"on_each_member's_sign": {"agree": 2, "disagree": 0}, "on_each_pair's_order": {"agree": 0, "disagree": 0, "too_close_to_tell": 1}}, "DD-PBE0 against HSE06": {"on_each_member's_sign": {"agree": 2, "disagree": 0}, "on_each_pair's_order": {"agree": 1, "disagree": 0}, "mean_difference": -3.9, "mean_absolute_difference_as_percent_of_the_mean_size": 4.4, "mean_absolute_difference_in_changes_between_members_as_percent_of_their_mean_size": 22.7}, "r²SCAN against HSE06": {"on_each_member's_sign": {"agree": 2, "disagree": 0}, "on_each_pair's_order": {"agree": 1, "disagree": 0}, "mean_difference": -6.0, "mean_absolute_difference_as_percent_of_the_mean_size": 6.8, "mean_absolute_difference_in_changes_between_members_as_percent_of_their_mean_size": 7.9}, "PBEsol against HSE06": {"on_each_member's_sign": {"agree": 2, "disagree": 0}, "on_each_pair's_order": {"agree": 0, "disagree": 0, "too_close_to_tell": 1}, "mean_difference": 19.9, "mean_absolute_difference_as_percent_of_the_mean_size": 22.7, "mean_absolute_difference_in_changes_between_members_as_percent_of_their_mean_size": 100.5}}}]}